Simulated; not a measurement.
{"series": "Adsorption of N2H4 on NHx-ended nitrides", "what_changes": "the nitride", "about": "These values are gathered from the members' own records, and the series may have further members that aren't given here. A pair of members is compared in the methods that have both. The methods disagree on it if two put it in opposite orders, each by more than any stated margin, and it's otherwise too close to tell if one is within that margin. Signs are counted likewise. A percentage is null where the mean size is within the margin. Agreement between methods doesn't show that they're right.", "quantities": [{"quantity": "adsorption energy, in eV", "methods_and_checks": ["Plane-wave PAW DFT, with one adsorbate in a periodic slab's cell. A learned potential proposed the poses, r²SCAN+rVV10 relaxed the best, and the other functionals took its lowest structure, which they relaxed again on metals and left as it was elsewhere, so another form may be lower in them. Each value is for the lowest structure found in which the adsorbate stays whole, counted from the clean slab and the free adsorbate, and is negative for binding. A member that reacted in every start, or in effect in its lowest structure, is missing. Reactions weren't searched for and no barrier was calculated, so a member with no remark on a lower product may be only metastable too. Members can also differ in their cell, as each one's coverage shows, and unlike surfaces in their slab's thickness and in how fully they're ended."], "members": [{"member": "AlN(0001), with NH₂ on three in four of the top Al atoms and NH₃ on the rest", "note": "1.0 per nm²; hydrogen-bonded; its class is unchecked against measurements", "r²SCAN+rVV10": -0.39, "rev-vdW-DF2": -0.35, "RPBE-D3": -0.36, "HSE06-D3": -0.37, "ωB97M-V": -0.37}, {"member": "β-Si₃N₄(0001) with 6.0 NH₂ and 6.0 NH per nm²", "note": "0.7 per nm²; hydrogen-bonded; its class is unchecked against measurements", "r²SCAN+rVV10": -0.44, "rev-vdW-DF2": -0.36, "RPBE-D3": -0.42, "HSE06-D3": -0.41, "ωB97M-V": -0.41}, {"member": "TiN(111), with a full layer of NH in the places of the next N", "note": "1.1 per nm²; hydrogen-bonded; its class is unchecked against measurements", "r²SCAN+rVV10": -0.38, "rev-vdW-DF2": -0.33, "vdW-DF2": -0.3}, {"member": "GaN(0001), with NH₂ on three in four of the top Ga atoms and NH₃ on the rest", "note": "1.0 per nm²; hydrogen-bonded; its class is unchecked against measurements", "r²SCAN+rVV10": -0.42, "rev-vdW-DF2": -0.35, "RPBE-D3": -0.34, "HSE06-D3": -0.37, "ωB97M-V": -0.41}, {"member": "θ-TaN(0001), with a full layer of NH in the places of the next N", "note": "1.1 per nm²; hydrogen-bonded; its class is unchecked against measurements", "r²SCAN+rVV10": -0.36, "rev-vdW-DF2": -0.31, "vdW-DF2": -0.3}], "agreement": {"margin": 0.05, "all methods": {"on_each_member's_sign": {"agree": 5, "disagree": 0}, "on_each_pair's_order": {"agree": 0, "disagree": 0, "too_close_to_tell": 10}}, "rev-vdW-DF2 against r²SCAN+rVV10": {"on_each_member's_sign": {"agree": 5, "disagree": 0}, "on_each_pair's_order": {"agree": 0, "disagree": 0, "too_close_to_tell": 10}, "mean_difference": 0.058, "mean_absolute_difference_as_percent_of_the_mean_size": 14.6, "mean_absolute_difference_in_changes_between_members_as_percent_of_their_mean_size": null}, "RPBE-D3 against r²SCAN+rVV10": {"on_each_member's_sign": {"agree": 3, "disagree": 0}, "on_each_pair's_order": {"agree": 0, "disagree": 0, "too_close_to_tell": 3}, "mean_difference": 0.0433, "mean_absolute_difference_as_percent_of_the_mean_size": 10.4, "mean_absolute_difference_in_changes_between_members_as_percent_of_their_mean_size": null}, "HSE06-D3 against r²SCAN+rVV10": {"on_each_member's_sign": {"agree": 3, "disagree": 0}, "on_each_pair's_order": {"agree": 0, "disagree": 0, "too_close_to_tell": 3}, "mean_difference": 0.0333, "mean_absolute_difference_as_percent_of_the_mean_size": 8.0, "mean_absolute_difference_in_changes_between_members_as_percent_of_their_mean_size": null}, "ωB97M-V against r²SCAN+rVV10": {"on_each_member's_sign": {"agree": 3, "disagree": 0}, "on_each_pair's_order": {"agree": 0, "disagree": 0, "too_close_to_tell": 3}, "mean_difference": 0.02, "mean_absolute_difference_as_percent_of_the_mean_size": 4.8, "mean_absolute_difference_in_changes_between_members_as_percent_of_their_mean_size": null}, "vdW-DF2 against r²SCAN+rVV10": {"on_each_member's_sign": {"agree": 2, "disagree": 0}, "on_each_pair's_order": {"agree": 0, "disagree": 0, "too_close_to_tell": 1}, "mean_difference": 0.07, "mean_absolute_difference_as_percent_of_the_mean_size": 18.9, "mean_absolute_difference_in_changes_between_members_as_percent_of_their_mean_size": null}}}]}